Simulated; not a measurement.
{"formula": "NbAtCl3", "space_group": "Immm", "property": "orbital make-up of the electronic states", "method": {"name": "r²SCAN+rVV10, with Löwdin's projections of the states", "program": "our DFT code", "known_error": "In our tests on 61 crystals, our DFT code and VASP agreed within 0.05 eV on a centre and 1 point on a share nine times in ten, but another choice of orbitals often changes a share by 10 to 60% of itself, and typically moves a centre by 0.1 eV, or by 0.3 for an early metal's d and 0.7 for a metal's p."}, "notes": ["Our DFT code projects the states on free atoms' orbitals, made orthogonal by Löwdin's method, and our own script averages over energy, so counts and shares are approximate.", "A shell's centre is the mean energy of the middle 80% of its filled states, over all its element's atoms, and its marks are the means around their 10% and 90% points. Its count includes its share of the bonds, so a formally empty shell has one too.", "Energies are from the valence-band top, and states are counted down to −17 eV. A shell may have gaps between its marks, so its centre is a mean and needn't be a level. Weight in a distant band can pull a mark far out, and the centre too.", "The shares of the highest filled and the lowest empty state are means over any states that are degenerate with them. Those within 0.3 eV can differ, since a flatter band nearby can outweigh that state.", "The rest of the states lies in shells that aren't named, such as most elements' outer s, or in no orbital, as between the atoms. Most metals' empty p shells aren't projected on, so their neighbours' counts and shares take in part of that weight.", "These states are calculated without spin–orbit coupling, which would split At 6p.", "The remaining notes are on the crystal's structure and ground state.", "Nearly all the compounds of At from which the hull is built are copies of like elements' compounds, so a missing competing phase is likelier than usual.", "Spin–orbit coupling, left out unless a result names it, is strong in At. In our r²SCAN tests it raised four astatides' formation energies by 0.2 eV per At atom, lowered KAtF₄'s by as much, and narrowed the astatides' gaps by up to 0.9 eV.", "The gap of a halide in r²SCAN+rVV10 is typically 25 to 35% too narrow, by our tests."], "structure": {"cell": {"a": 7.106, "b": 8.103, "c": 10.105}, "sites": [["Nb", "4e", 0.2242, 0, 0], ["At", "4i", 0, 0, 0.2324], ["Cl", "4j", 0.5, 0, 0.1623], ["Cl", "8n", 0.2418, 0.2864, 0]], "relaxed_in": "r²SCAN+rVV10", "starting_structure": "a guess, made by putting other elements into another crystal's structure, with its cell estimated from like compounds, by learned potentials and a fit to DFT's volumes"}, "values": {"filled_shells": {"Nb 4d": {"electrons_per_atom": 3.8, "centre_eV": null, "lower_mark_eV": null, "upper_mark_eV": -0.1}, "At 6p": {"electrons_per_atom": 4.8, "centre_eV": -2.02, "lower_mark_eV": -4.1, "upper_mark_eV": -0.8}, "Cl 3p": {"electrons_per_atom": 5.3, "centre_eV": -3.13, "lower_mark_eV": -4.7, "upper_mark_eV": -1.6}}, "shares_within_0.3_eV_of_the_valence_band_top_percent": {"Nb 4d": 82, "Cl 3p": 9, "At 6p": 7, "the rest": 3}, "shares_within_0.3_eV_of_the_conduction_band_bottom_percent": {"Nb 4d": 68, "Cl 3p": 21, "At 6p": 7, "the rest": 3}, "shares_of_the_highest_filled_state_percent": {"Nb 4d": 79, "Cl 3p": 16, "At 6p": 1, "the rest": 4}, "shares_of_the_lowest_empty_state_percent": {"Nb 4d": 68, "Cl 3p": 21, "At 6p": 7, "the rest": 4}}, "ground_state": {"method": "r²SCAN+rVV10", "program": "our DFT code", "energy_above_hull_meV_per_atom": 26, "magnetic_order": "none"}, "notes_on_the_results": {"notes": ["Part of Nb 4d lies far down, among the s bands, which pull its lower mark down to −8.9 eV, and can pull its centre too, which comes out at −3.00 eV, so neither is given as a value.", "The remaining notes are on the crystal's structure and ground state.", "The crystal's relaxation began in space group C2/m with 10 atoms in the primitive cell, and ended within 0.03 Å of the higher symmetry of space group Immm."]}, "run_times": {"this_property": ["Our DFT code, r²SCAN+rVV10 single point with density of states (10 atoms, 5×5×5 k-mesh, 10×10×10 k-mesh for the density of states): 63 s on 16 vCPUs (Intel Xeon)."]}}